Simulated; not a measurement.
{"formula": "La11Zn4Al9", "space_group": "Cmmm", "property": "Bader charges", "method": {"name": "r²SCAN, with Bader's analysis of the density", "program": "our DFT code", "known_error": "In our tests on over 100 crystals, our DFT code's and VASP's mean charges of an element differed by 0.01 e in the median, and by about 0.3 e at most, in perchlorates, where our DFT code's match a calculation with all the electrons."}, "notes": ["Sites are numbered by element in the order of the structure's list, and are given only where an element's atoms differ by 0.05 e or more.", "A Bader charge is not an oxidation state: in a salt it's usually smaller, and in an alloy it also counts how the atoms share the space.", "Our own script averages the atoms' charges, and gives any maximum of the density on a bond between two like atoms of a non-metal or metalloid to those atoms.", "Electrons between the atoms, as in an electride, count as an atom's unless the density has a maximum there."], "caution": "The crystal's structure or ground state is in some doubt; see the notes after the results.", "structure": {"cell": {"a": 14.623, "b": 22.053, "c": 3.895}, "sites": [["La", "2a", 0, 0, 0], ["La", "4g", 0.3039, 0, 0], ["La", "4i", 0, 0.1615, 0], ["La", "4i", 0, 0.3714, 0], ["La", "8p", 0.2283, 0.1796, 0], ["Zn", "8q", 0.1579, 0.396, 0.5], ["Al", "2c", 0.5, 0, 0.5], ["Al", "8q", 0.0978, 0.2711, 0.5], ["Al", "8q", 0.1509, 0.0699, 0.5]], "relaxed_in": "r²SCAN", "starting_structure": "a guess, made by putting other elements into a known structure and scaling its cell"}, "values": {"mean_charges_e": {"La": 1.1, "Zn": -1.02, "Al": -0.88}, "charges_of_unlike_sites_e": {"La1": 1.09, "La2": 1.23, "La3": 1.06, "La4": 1.22, "La5": 0.98, "Al1": -0.69, "Al2": -0.89, "Al3": -0.92}, "mean_basin_volumes_Å3": {"La": 25.1, "Zn": 23.1, "Al": 28.8}}, "ground_state": {"method": "r²SCAN", "program": "our DFT code", "energy_above_hull_meV_per_atom": 87, "magnetic_order": "ferromagnetic", "kind_of_order_is_decided_in_this_method": false}, "notes_on_the_results": {"notes": ["The remaining notes are on the crystal's structure and ground state.", "The magnetic order is undecided, since the lowest states are too close to rank with confidence. DFT often gives a metal weak moments that the real one lacks, so this one's may not be real."]}, "run_times": {"this_property": ["Our DFT code, r²SCAN single point with Bader charges (24 atoms, 168 k-points, spin-polarised): 1.8 min on 16 vCPUs (Intel Xeon)."]}}